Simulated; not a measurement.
{"title": "O dissolved in Ni₃Al, between its sites and at its vacancies", "series": ["Light impurities in Ni₃Al, at Al vacancies", "Light impurities in Ni₃Al, at Ni vacancies", "Light impurities in Ni₃Al, between the sites", "O in intermetallic compounds, at vacancies", "O in intermetallic compounds, between the sites"], "method": "Plane-wave PAW DFT in VASP 6.6.1, in a neutral periodic cell of the ideal crystal, of fixed size, with no spin–orbit coupling. The supercells have no spin, though PBEsol tested the guest's main structures for a moment. The learned potentials PET-MAD-S 1.6 and PET-OMAD-S 1.0 proposed structures and shaped the optimiser's steps, and give none of the values. r²SCAN relaxed them with quicker settings: a coarse 2×2×2 k-mesh, a smearing of 0.2 eV, a cutoff of 400 eV, and softer PAW datasets, some with fewer semicore shells. Those also gave the guest's force constants, by central differences with the host held still. Its final energies are single points at 500 eV, with the recommended or harder datasets, on a 6×6×6 mesh in the coarse mesh's density (Harris's energy), extrapolated from a smearing of 0.1 eV to none. For those each structure was given any symmetry that it had within 0.1 Å, and stretched to those datasets' lattice, which was relaxed at 800 eV. r²SCAN+rVV10, PBEsol and RPBE gave single points at those structures on the coarse mesh, stretched to each one's own lattice (for r²SCAN+rVV10 only to first order, by the pressure), and take r²SCAN's correction for the mesh and its force constants. Each relaxed its own gases and elements.", "search": "Each potential relaxed the guest from starts all over the crystal and within 2.8 Å of each vacancy, and shook the lowest forms. Forms with a neighbour of another element in the vacancy, and the guest at that neighbour's site, were also sought. r²SCAN screened the unlike low ones by single points, and relaxed the likeliest. A lower form can be missed, and the guest meets no other defect or guest. Twenty random cases were searched again, harder and from another seed but with the same potentials. They gave no lower interstitial, and one trap that was 0.04 eV lower. ", "definitions": "A solution energy is that of putting one guest atom in the crystal, in the lowest form found, and is positive where that costs energy. It's static unless it has the zero-point energies, of the guest and the gas alone. At a vacancy the guest may take the empty site or lie beside it, and the removed atom joins its own pure element (face-centred cubic Al; face-centred cubic Ni), so those energies are lower in a crystal that is poor in that element, and the sites are not for one equilibrium. A binding energy is that gained when an interstitial guest meets a vacancy that is already there. A solubility is the guests per host atom in equilibrium with 1 bar of each named gas, for an ideal gas and guests that don't meet. Above about −2 it only says how far the guest's activity must fall for the solution to be dilute, and any compound that the guest forms with the host would cap it. Values at a temperature count the guest's own harmonic vibrations and its equivalent places, but not the host's vibrations, expansion, melting or changes of phase, which can be worth a decade or two. A relaxation volume is the defect's swelling of the crystal at a fixed shape: the rise in the cell's pressure times its volume, over the bulk modulus for an even scaling of the perfect crystal. A free crystal's can differ much where the crystal is anisotropic or its atoms shift under pressure, and a small one even in sign. The strain energy is roughly what the even swelling would release, and hasn't been taken off.", "known_errors": "We found no sound measurement for this sort of guest and host, so these values are unchecked. In tests, a still finer mesh moved solution and binding energies by up to 0.07 eV (6%) in eight cases, harder datasets at 600 eV by up to 0.04 eV (1%) in six, and a self-consistent density moved five solution energies by up to 0.03 eV (1%). Seventeen metals' vacancies were within 3% of a second program's. The fine mesh's own correction can be 0.6 eV (20 to 60%), so the other methods, which borrow it, aren't wholly independent. The cell's size wasn't tested. Relaxation volumes come from the coarse mesh, and were up to 12% off for five interstitials, and probably about 20% for copper's vacancy, though one doubtful test gave 50%.", "doubts": ["With spin, r²SCAN makes this crystal ferromagnetic. These runs leave that out."], "host": {"name": "Ni₃Al", "structure": "Cu₃Au type", "space_group": "Pm-3m (221)", "r²SCAN lattice constants, Å": [3.523, 3.523, 3.523], "r²SCAN bulk modulus, under a uniform stretch with no relaxation, GPa": 203, "supercell": "108 sites, about 11 Å or more from their images", "formation energy, eV per atom": {"r²SCAN": -0.42, "r²SCAN+rVV10": -0.41, "PBEsol": -0.45, "RPBE": -0.42}, "r²SCAN mean Bader charges, e": {"Ni": -0.68, "Al": 2.03}}, "forms": {"as an interstitial": {"solution energy, eV": {"from O₂ gas": {"static": {"r²SCAN": -0.41, "r²SCAN+rVV10": -0.5, "PBEsol": -0.4, "RPBE": 0.02}, "with zero-point energies": {"r²SCAN": -0.38, "r²SCAN+rVV10": -0.47, "PBEsol": -0.37, "RPBE": 0.06}}, "from H₂O, leaving H₂": {"static": {"r²SCAN": 2.08, "r²SCAN+rVV10": 1.99, "PBEsol": 2.24, "RPBE": 2.39}, "with zero-point energies": {"r²SCAN": 1.85, "r²SCAN+rVV10": 1.77, "PBEsol": 2.02, "RPBE": 2.18}}}, "agreement": "r²SCAN, r²SCAN+rVV10, PBEsol and RPBE put the static solution energy from O₂ gas from -0.50 to 0.02 eV, a spread of 127% of r²SCAN's value, and differ on its sign.", "log₁₀ of the solubility in this form": {"under O₂": {"100 °C": {"r²SCAN": 0.5, "r²SCAN+rVV10": 1.7, "PBEsol": 0.3, "RPBE": -5.4}, "400 °C": {"r²SCAN": -1.9, "r²SCAN+rVV10": -1.2, "PBEsol": -1.9, "RPBE": -5.2}, "800 °C": {"r²SCAN": -2.9, "r²SCAN+rVV10": -2.5, "PBEsol": -2.9, "RPBE": -5.0}}, "under H₂O and H₂": {"100 °C": {"r²SCAN": -27.8, "r²SCAN+rVV10": -26.6, "PBEsol": -30.0, "RPBE": -32.2}, "400 °C": {"r²SCAN": -16.4, "r²SCAN+rVV10": -15.7, "PBEsol": -17.6, "RPBE": -18.8}, "800 °C": {"r²SCAN": -10.9, "r²SCAN+rVV10": -10.5, "PBEsol": -11.7, "RPBE": -12.5}}}, "r²SCAN's lowest form": {"form": "The guest lies 1.76 Å from the nearest site, which is one of Ni.", "guest's nearest atoms' distances, Å": {"Ni": [1.91, 1.91, 1.91, 1.91], "Al": [1.91, 1.91]}, "guest's Bader charge, e": -1.39, "guest's Bader volume, Å³": 8.5, "quanta of the guest's vibrations, meV": [48, 58, 58], "relaxation volume, Å³": 8.9, "strain energy of the fixed cell, eV": 0.04, "atoms around the guest (x y z from it, Å)": "Ni -1.91 0.00 0.00; Ni 1.91 0.00 0.00; Ni 0.00 1.91 0.00; Ni 0.00 -1.91 0.00; Al 0.00 0.00 -1.91; Al 0.00 0.00 1.91; Ni -1.79 1.79 -1.77; Ni 1.79 1.79 -1.77; Ni -1.79 -1.79 -1.77; Ni 1.79 -1.79 -1.77; Ni -1.79 1.79 1.77; Ni 1.79 1.79 1.77; Ni -1.79 -1.79 1.77; Ni 1.79 -1.79 1.77"}}, "at the Al vacancy": {"lone vacancy's formation energy, eV": {"r²SCAN": 3.87, "r²SCAN+rVV10": 3.95, "PBEsol": 4.01, "RPBE": 3.52}, "solution energy, with the making of the vacancy, eV": {"from O₂ gas": {"static": {"r²SCAN": 2.32, "r²SCAN+rVV10": 2.32, "PBEsol": 2.48, "RPBE": 2.51}, "with zero-point energies": {"r²SCAN": 2.36, "r²SCAN+rVV10": 2.35, "PBEsol": 2.52, "RPBE": 2.54}}, "from H₂O, leaving H₂": {"static": {"r²SCAN": 4.81, "r²SCAN+rVV10": 4.81, "PBEsol": 5.12, "RPBE": 4.87}, "with zero-point energies": {"r²SCAN": 4.59, "r²SCAN+rVV10": 4.59, "PBEsol": 4.91, "RPBE": 4.67}}}, "binding energy, eV": {"static": {"r²SCAN": 1.13, "r²SCAN+rVV10": 1.14, "PBEsol": 1.13, "RPBE": 1.04}, "with zero-point energies": {"r²SCAN": 1.13, "r²SCAN+rVV10": 1.13, "PBEsol": 1.12, "RPBE": 1.04}}, "agreement": "r²SCAN, r²SCAN+rVV10, PBEsol and RPBE put the static binding energy from 1.04 to 1.14 eV, a spread of 9% of r²SCAN's value.", "log₁₀ of the vacancies per host atom that would trap half of the guests": {"100 °C": {"r²SCAN": -16.1, "r²SCAN+rVV10": -16.2, "PBEsol": -16.0, "RPBE": -14.9}, "400 °C": {"r²SCAN": -9.3, "r²SCAN+rVV10": -9.4, "PBEsol": -9.3, "RPBE": -8.7}, "800 °C": {"r²SCAN": -6.2, "r²SCAN+rVV10": -6.2, "PBEsol": -6.1, "RPBE": -5.8}}, "in r²SCAN": {"form": "The guest lies 1.75 Å from the nearest site, which is one of Al. Site with no atom of its own within 0.7 Å: Al (1.8 Å from the guest).", "guest's nearest atoms' distances, Å": {"Ni": [1.86, 1.86, 1.86, 1.86], "Al": [1.89]}, "guest's Bader charge, e": -1.2, "guest's Bader volume, Å³": 9.1, "quanta of the guest's vibrations, meV": [41, 67, 67], "relaxation volume, Å³": 3.0, "strain energy of the fixed cell, eV": 0.0, "atoms around the guest (x y z from it, Å)": "Ni 1.86 0.00 -0.04; Ni -1.86 0.00 -0.04; Ni 0.00 1.86 -0.04; Ni 0.00 -1.86 -0.04; Al 0.00 0.00 1.89; Ni 1.78 1.78 1.77; Ni -1.78 1.78 1.77; Ni 1.78 -1.78 1.77; Ni -1.78 -1.78 1.77; Ni 1.79 1.79 -1.77; Ni -1.79 1.79 -1.77; Ni 1.79 -1.79 -1.77; Ni -1.79 -1.79 -1.77"}}, "at the Ni vacancy": {"lone vacancy's formation energy, eV": {"r²SCAN": 1.69, "r²SCAN+rVV10": 1.77, "PBEsol": 1.75, "RPBE": 1.5}, "solution energy, with the making of the vacancy, eV": {"from O₂ gas": {"static": {"r²SCAN": 0.04, "r²SCAN+rVV10": -0.02, "PBEsol": -0.01, "RPBE": 0.38}, "with zero-point energies": {"r²SCAN": 0.06, "r²SCAN+rVV10": 0.0, "PBEsol": 0.01, "RPBE": 0.4}}, "from H₂O, leaving H₂": {"static": {"r²SCAN": 2.53, "r²SCAN+rVV10": 2.47, "PBEsol": 2.63, "RPBE": 2.74}, "with zero-point energies": {"r²SCAN": 2.29, "r²SCAN+rVV10": 2.23, "PBEsol": 2.4, "RPBE": 2.52}}}, "binding energy, eV": {"static": {"r²SCAN": 1.24, "r²SCAN+rVV10": 1.3, "PBEsol": 1.35, "RPBE": 1.15}, "with zero-point energies": {"r²SCAN": 1.26, "r²SCAN+rVV10": 1.31, "PBEsol": 1.37, "RPBE": 1.16}}, "agreement": "r²SCAN, r²SCAN+rVV10, PBEsol and RPBE put the static binding energy from 1.15 to 1.35 eV, a spread of 16% of r²SCAN's value.", "log₁₀ of the vacancies per host atom that would trap half of the guests": {"100 °C": {"r²SCAN": -17.5, "r²SCAN+rVV10": -18.2, "PBEsol": -19.0, "RPBE": -16.2}, "400 °C": {"r²SCAN": -10.0, "r²SCAN+rVV10": -10.4, "PBEsol": -10.8, "RPBE": -9.3}, "800 °C": {"r²SCAN": -6.5, "r²SCAN+rVV10": -6.8, "PBEsol": -7.0, "RPBE": -6.1}}, "in r²SCAN": {"form": "The guest lies 1.01 Å from the nearest site, which is one of Ni. Site with no atom of its own within 0.7 Å: Ni (1.0 Å from the guest).", "guest's nearest atoms' distances, Å": {"Ni": [1.93, 1.93, 1.93, 1.93]}, "guest's Bader charge, e": -1.02, "guest's Bader volume, Å³": 9.3, "quanta of the guest's vibrations, meV": [40, 48, 48], "relaxation volume, Å³": 1.6, "strain energy of the fixed cell, eV": 0.0, "atoms around the guest (x y z from it, Å)": "Ni 0.00 -1.75 0.80; Ni -1.75 0.00 0.80; Ni 1.75 0.00 0.80; Ni 0.00 1.75 0.80; Ni 0.00 0.00 2.63; Al -1.77 -1.77 -1.04; Al 1.77 -1.77 -1.04; Al -1.77 1.77 -1.04; Al 1.77 1.77 -1.04; Ni 0.00 -1.74 -2.78; Ni -1.74 0.00 -2.78; Ni 1.74 0.00 -2.78; Ni 0.00 1.74 -2.78"}}}, "run_times": ["a perfect crystal, relaxed in r²SCAN in VASP, 4 runs (1 to 4 atoms): 50 to 210 s each on 32 vCPUs (AMD EPYC, Intel Xeon).", "a perfect crystal, relaxed in PBEsol in VASP, 3 runs (1 to 4 atoms): 27 to 46 s each on 32 vCPUs (AMD EPYC, Intel Xeon).", "a perfect crystal, relaxed in RPBE in VASP, 3 runs (1 to 4 atoms): 27 to 111 s each on 32 vCPUs (AMD EPYC, Intel Xeon).", "a perfect crystal, relaxed in r²SCAN+rVV10 in VASP, 3 runs (1 to 4 atoms): 52 to 128 s each on 32 vCPUs (AMD EPYC, Intel Xeon).", "a reference gas, relaxed in r²SCAN in VASP, with its vibrations, 3 runs (2 to 3 atoms): 197 to 478 s each on 16 vCPUs (AMD EPYC).", "a reference gas, relaxed in PBEsol in VASP, with its vibrations, 3 runs (2 to 3 atoms): 195 to 297 s each on 16 vCPUs (AMD EPYC, Intel Xeon).", "a reference gas, relaxed in RPBE in VASP, with its vibrations, 3 runs (2 to 3 atoms): 90 to 297 s each on 16 vCPUs (AMD EPYC, Intel Xeon).", "a reference gas, relaxed in r²SCAN+rVV10 in VASP, with its vibrations, 3 runs (2 to 3 atoms): 550 to 1,077 s each on 16 vCPUs (AMD EPYC).", "single points in r²SCAN and r²SCAN+rVV10 in VASP, with Bader charges by critic2, and r²SCAN's levels on the fine mesh, 7 runs (107 to 109 atoms): 1,655 to 5,863 s each on 32 vCPUs (AMD EPYC, Intel Xeon).", "a PBEsol single point in VASP, on the coarse mesh, 7 runs (107 to 109 atoms): 459 to 863 s each on 16 vCPUs (AMD EPYC, Intel Xeon).", "a RPBE single point in VASP, on the coarse mesh, 7 runs (107 to 109 atoms): 549 to 1,067 s each on 16 vCPUs (AMD EPYC, Intel Xeon).", "a search for forms and paths with the learned potential PET-MAD-S 1.6, which only proposes structures (109 atoms): 1,227 s on 8 vCPUs (AMD EPYC).", "a search for forms and paths with the learned potential PET-OMAD-S 1.0, which only proposes structures (109 atoms): 702 s on 8 vCPUs (AMD EPYC).", "the choice of the next runs, with any further paths from the learned potential PET-MAD-S 1.6, 3 runs: 2 to 3 s each on 4 vCPUs (AMD EPYC).", "a r²SCAN single point in VASP, to screen a proposed structure, 20 runs (107 to 109 atoms): 712 to 1,668 s each on 16 vCPUs (AMD EPYC, Intel Xeon).", "a r²SCAN relaxation in VASP, with the guest's force constants, 5 runs (108 to 109 atoms): 1,974 to 4,438 s each on 32 vCPUs (AMD EPYC, Intel Xeon).", "a r²SCAN search for a saddle in VASP, with the guest's force constants and a descent to its ends (109 atoms): 2,454 s on 32 vCPUs (Intel Xeon).", "PBEsol single points in VASP, with and without spin, 4 runs (108 to 109 atoms): 1,459 to 3,223 s each on 16 vCPUs (AMD EPYC, Intel Xeon).", "a search for single sites' forms with the learned potential PET-MAD-S 1.6, which only proposes structures, 2 runs (107 atoms): 252 to 267 s each on 4 vCPUs (AMD EPYC).", "a search for single sites' forms with the learned potential PET-OMat-S 1.0, which only proposes structures, 2 runs (107 atoms): 87 to 129 s each on 4 vCPUs (AMD EPYC).", "a r²SCAN relaxation in VASP, 3 runs (107 atoms): 808 to 8,146 s each on 32 vCPUs (AMD EPYC, Intel Xeon).", "a search for the guest's forms at a vacancy with the learned potential PET-MAD-S 1.6, which only proposes structures, 4 runs (108 atoms): 132 to 247 s each on 8 vCPUs (AMD EPYC, Intel Xeon).", "a search for the guest's forms at a vacancy with the learned potential PET-OMAD-S 1.0, which only proposes structures, 2 runs (108 atoms): 111 to 262 s each on 8 vCPUs (AMD EPYC, Intel Xeon)."]}